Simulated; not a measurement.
{"formula": "Ca3Ir3Si8", "space_group": "F-43m", "property": "plasma frequency and Fermi velocity", "method": {"name": "r²SCAN", "program": "The DFT code and BoltzTraP2 26.3.1", "known_error": "In our tests on 28 metals, its plasma frequencies missed the measured ones by 13% in the median and were mostly too high, most of all in the magnets Fe and FeSn, at 1.7 and 2.6 times the measured."}, "notes": ["BoltzTraP2 interpolated the bands from 22 irreducible k-points. The sums over the Fermi surface are at 300 K, without spin–orbit coupling. The plasma frequency is Drude's, unscreened. All electrons are taken to have one mean free path λ, which isn't calculated. Correlations that make electrons heavier are left out.", "These are the figures of the magnetic order that is given, and can change much with that order.", "The remaining notes are on the crystal's structure and ground state.", "r²SCAN can give a metal moments that are too large, or that the real one lacks, and can choose the wrong order."], "caution": "The crystal's structure or ground state is in some doubt; see the notes after the results.", "structure": {"cell": {"a": 12.544}, "sites": [["Ca", "4a", 0, 0, 0], ["Ca", "4c", 0.25, 0.25, 0.25], ["Ca", "16e", 0.649, 0.649, 0.649], ["Ir", "24f", 0.255, 0, 0], ["Si", "16e", 0.4266, 0.4266, 0.4266], ["Si", "48h", 0.1771, 0.1771, 0.0332]], "relaxed_in": "r²SCAN", "starting_structure": "a guess, made by putting other elements into another crystal's structure, and relaxing or resizing it with learned potentials"}, "values": {"plasma_frequency_eV": 1.45, "rms_fermi_velocity_1e5_m_per_s": 2.22, "resistivity_times_mean_free_path_1e-16_ohm_m2": 55.5, "spin_polarisation_of_current_percent": 10}, "ground_state": {"method": "r²SCAN", "program": "dft", "energy_above_hull_meV_per_atom": 98, "magnetic_order": "ferromagnetic", "kind_of_order_is_decided_in_this_method": false}, "notes_on_the_results": {"notes": ["The mean plasma frequency is 1.07 eV for the majority spin and 0.97 eV for the minority spin, which add in squares. In these sums the two spins have 0.18 and 0.11 states per eV and atom, with root-mean-square velocities of 2.10 and 2.39 × 10⁵ m/s. With one relaxation time, the current's spin polarisation is 10%, in favour of the majority spin.", "The remaining notes are on the crystal's structure and ground state.", "The magnetic order is undecided, since a rougher run with opposed spins, which are slight within the atomic spheres, ended near or below parallel spins and wasn't followed up.", "The ground state's Fermi level lies about 0.2 eV below a gap of about 0.5 eV, with 1 hole between them for every 28 atoms.", "Spin–orbit coupling takes the ground state's density of states at the Fermi level from 0.30 to 0.36 per eV per atom."]}, "run_times": {"this_property": ["r²SCAN single point with band energies, 3 runs (28 atoms, 6×6×6 k-mesh, spin-polarised): from 54 s (bands at 16 k-points) to 4.5 min (bands at 320 k-points) on 16 vCPUs (Intel Xeon), summing to 6.3 min.", "BoltzTraP2, band interpolation and Boltzmann transport, 2 runs (28 atoms, 9 bands): 3 s (16 irreducible k-points) and 4 s (22 irreducible k-points) on 4 vCPUs (AMD EPYC).", "Together these used 1.7 vCPU-hours."]}}